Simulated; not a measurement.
{"formula": "Cs4PaO4", "space_group": "C2/m", "property": "Bader charges", "method": {"name": "r²SCAN+rVV10, with Bader's analysis of the density", "program": "our DFT code", "known_error": "In our tests on over 100 crystals, our DFT code's and VASP's mean charges of an element differed by 0.01 e in the median, and by about 0.3 e at most, in perchlorates, where our DFT code's match a calculation with all the electrons."}, "notes": ["Sites are numbered by element in the order of the structure's list, and are given only where an element's atoms differ by 0.05 e or more.", "A Bader charge is not an oxidation state: in a salt it's usually smaller, and in an alloy it also counts how the atoms share the space.", "Our own script averages the atoms' charges, and gives any maximum of the density on a bond between two like atoms of a non-metal or metalloid to those atoms.", "Electrons between the atoms, as in an electride, count as an atom's unless the density has a maximum there.", "The values leave out spin–orbit coupling.", "The remaining notes are on the crystal's structure and ground state.", "Few compounds of Pa have been made, so a missing competing phase is likelier than usual."], "caution": "The crystal's structure or ground state is in some doubt; see the notes after the results.", "values": {"mean_charges_e": {"Cs": 0.65, "Pa": 2.84, "O": -1.32}, "charges_of_unlike_sites_e": {"Cs1": 0.75, "Cs2": 0.55}, "mean_basin_volumes_Å3": {"Cs": 48.6, "Pa": 16.8, "O": 16.5}, "electrons_outside_the_atoms_per_formula_unit": 0.18}, "structure": {"cell": {"a": 13.621, "b": 3.704, "c": 12.296, "beta": 109.71}, "sites": [["Cs", "4i", 0.2201, 0, 0.8465], ["Cs", "4i", 0.4264, 0, 0.6888], ["Pa", "2a", 0, 0, 0], ["O", "4i", 0.1167, 0, 0.1571], ["O", "4i", 0.4255, 0, 0.0555]], "relaxed_in": "r²SCAN+rVV10", "starting_structure": "a guess, made by putting other elements into another crystal's structure, and relaxing or resizing it with learned potentials"}, "ground_state": {"method": "r²SCAN+rVV10", "program": "our DFT code", "energy_above_hull_meV_per_atom": 0, "magnetic_order": "none"}, "notes_on_the_results": {"notes": ["The density has maxima away from the nuclei, whose 0.18 electrons per formula unit belong to no atom.", "The basins leave out 5% of the cell, where the density is under 0.001 electrons per bohr³ or belongs to no atom.", "The remaining notes are on the crystal's structure and ground state.", "r²SCAN puts the filled 5f levels of protactinium too high and the empty ones too low, which can close a gap. Such salts are usually insulators, so the real crystal may well have a gap."]}, "run_times": {"this_property": ["Our DFT code, r²SCAN+rVV10 single point with Bader charges (9 atoms, 400 k-points): 29 s on 16 vCPUs (Intel Xeon)."]}}